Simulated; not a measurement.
{"formula": "Y3Ni4Zn7", "space_group": "C2/m", "property": "Bader charges", "method": {"name": "r²SCAN, with Bader's analysis of the density", "program": "our DFT code", "known_error": "In our tests on over 100 crystals, our DFT code's and VASP's mean charges of an element differed by 0.01 e in the median, and by about 0.3 e at most, in perchlorates, where our DFT code's match a calculation with all the electrons."}, "notes": ["Sites are numbered by element in the order of the structure's list, and are given only where an element's atoms differ by 0.05 e or more.", "A Bader charge is not an oxidation state: in a salt it's usually smaller, and in an alloy it also counts how the atoms share the space.", "Our own script averages the atoms' charges, and gives any maximum of the density on a bond between two like atoms of a non-metal or metalloid to those atoms.", "Electrons between the atoms, as in an electride, count as an atom's unless the density has a maximum there."], "values": {"mean_charges_e": {"Y": 1.67, "Ni": -0.79, "Zn": -0.26}, "charges_of_unlike_sites_e": {"Ni1": -0.75, "Ni2": -0.83, "Zn1": -0.28, "Zn2": -0.26, "Zn3": -0.32, "Zn4": -0.2}, "mean_basin_volumes_Å3": {"Y": 15.2, "Ni": 16.9, "Zn": 16.0}}, "structure": {"cell": {"a": 14.576, "b": 4.198, "c": 8.811, "beta": 123.36}, "sites": [["Y", "2a", 0, 0, 0], ["Y", "4i", 0.3037, 0, 0.2984], ["Ni", "4i", 0.114, 0, 0.8286], ["Ni", "4i", 0.3226, 0, 0.6912], ["Zn", "2c", 0, 0, 0.5], ["Zn", "4i", 0.1365, 0, 0.4076], ["Zn", "4i", 0.3223, 0, 0.9757], ["Zn", "4i", 0.4962, 0, 0.716]], "relaxed_in": "r²SCAN", "starting_structure": "a guess, made by putting other elements into a known structure and scaling its cell"}, "ground_state": {"method": "r²SCAN", "program": "our DFT code", "energy_above_hull_meV_per_atom": 36, "magnetic_order": "none"}, "run_times": {"this_property": ["Our DFT code, r²SCAN single point with Bader charges (14 atoms, 400 k-points): 24 s on 16 vCPUs (AMD EPYC)."]}}